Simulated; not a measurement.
{"material": "P-3m1 SiTe₂(10-10) on P-3m1 AgScSe₂(10-10)", "family": "metals on semiconductors and insulators", "design": {"substrate": "AgScSe2", "film": "SiTe2", "fit": 1}, "method": "One abrupt interface between two stoichiometric slabs in vacuum, at 0 K, with the film strained to the substrate. Indices are on the axes of each space group's standard setting. Each crystal was relaxed beforehand in r²SCAN+rVV10 in VASP. The learned potential PET-MAD ranked its faces and endings, and with D3 chose the arrangement, and but for magnetic metals and some other magnets set the film's thinning and inner displacements and each slab's far face, which DFT holds as they are. r²SCAN+rVV10 in our DFT code (PAW, 480 eV, dipole correction) relaxed up to 6 Å on each side of the interface, and the same atoms of each slab alone, for up to three pairs of endings. The values are those of the pair with the highest work of separation less the cost of its two cuts, which is the potential's less what the bare slabs gain in DFT. Band edges are those of the unstrained bulk crystals in HSE06, plus any spin–orbit shift from r²SCAN in VASP, lined up by the atoms' potentials in each slab's middle, and followed to the interface along any field there.", "check_against_measurements": {"summary": "The barriers were compared with published measurements on 249 pairs, whatever face was measured and with a pair's two barriers related by its measured gap, and were 0.45 eV off for electrons and 0.53 for holes (root mean square), with the largest misses on wide gaps. Their differences between two substrates under one metal beat predicting none, though for electrons only narrowly without the gaps of over 5 eV, but those between two metals on one substrate didn't: they were 0.44 eV off against 0.38, though 70% of those measured at 0.2 eV or more had the right sign. The works were compared with those of 62 pairs, mostly from liquid drops on ceramics or glass and then raised by 28% (the median by which the solid metals' calculated surface energies exceed their liquids' measured surface tensions), and were 0.76 J/m² too high on average, most of all on nitrides, SiC and diamond, and their differences were worse than predicting none (1.04 against 0.54 J/m²). The dipole is unchecked. Where two metals' barriers were calculated to differ by 0.65 eV or more, the measured difference was typically a third of that, so a ranking of metals is the calculation's, and may not hold in real contacts. The 25 electron barriers that were calculated at 0.6 eV or less, with 1.5 eV or more for holes, were 0.5 eV too low on average. About a fifth of the library was added after this comparison: most of its magnets, ordered alloys and semimetals, every crystal of over 24 atoms, and those with Pr, Nd or a noble gas. Eleven electron barriers with those metals, seven of them Cr's, were then 0.77 eV off, or 0.43 without Cr on BN, which was 2.2 eV too low. Three more were stopped unfinished.", "properties": {"electron barrier": {"bar": "missed, with an error in a change of substrate of 0.63 eV, against a bar of 0.40 and 1.31 for predicting no change", "least_change_taken_as_resolved": "0.65 eV"}, "hole barrier": {"bar": "missed, with an error in a change of substrate of 0.80 eV, against a bar of 0.40 and 1.71 for predicting no change", "least_change_taken_as_resolved": "0.8 eV"}}, "failed": {"a barrier's change between two metals on one substrate": "an error of 0.44 eV, against a bar of 0.40 and 0.38 for predicting no change", "work of separation": "an error in a change of 1.04 J/m², against a bar of 0.45 and 0.54 for predicting no change"}}, "known_limit": "Against measurements of liquid metals on crystals with a gap, this method's works of separation did worse than predicting no change. They are those of ideal, clean faces, and can be many times the measured ones, above all on diamond, SiC and nitrides.", "warnings": ["Nothing tests how far the two crystals would react in time, or whether this interface could be grown. Other faces, endings or oxygen contents can give very different values."], "caution": "Some of these results are doubtful; see the notes after them.", "substrate": {"formula": "AgScSe2", "space_group": "P-3m1", "lattice_lengths_A": [3.885, 3.885, 6.591], "face": "(10-10)", "cells_in_the_ending": 1, "outer_planes_before_relaxing": "Se, AgSc at 1.1 Å, Se at 2.2 Å", "on_the_relaxed_bare_face": "each element's outermost atom lies at a depth of 0.0 Å for Se, 1.2 Å for Ag and 1.2 Å for Sc", "hse06_gap_eV": 1.35, "r2scan_rvv10_gap_without_spin_orbit_coupling_eV": 0.91, "spin_orbit_coupling_included": true, "bare_ionisation_energy_eV": 5.8, "bare_electron_affinity_eV": 4.45}, "film": {"formula": "SiTe2", "space_group": "P-3m1", "lattice_lengths_A": [3.786, 3.786, 6.783], "face": "(10-10)", "cells_in_the_ending": 1, "outer_planes_before_relaxing": "Te, Si at 1.1 Å, Te at 2.2 Å", "on_the_relaxed_bare_face": "each element's outermost atom lies at a depth of 0.0 Å for Te and 2.3 Å for Si", "note": "The lattice lengths are the unstrained crystal's, and the bare levels the strained film's.", "bare_work_function_eV": 4.37}, "fit": "2 cells of SiTe₂(10-10) on 2 of AgScSe₂(10-10), with [1-21-3] along [1-21-3], in 51.2 Å² and 80 atoms; the film is strained by +1.3% and −1.6% in the plane and −0.5% along its normal", "values": {"electron_barrier_eV": 0.47, "hole_barrier_eV": 0.88, "work_of_separation_J_per_m2": 0.39, "shortest_distance_across_A": 2.61, "interface_dipole_eV": -0.55}, "standard_errors": {}, "definitions": {"electron_barrier_eV": "The substrate's conduction edge less the Fermi level.", "hole_barrier_eV": "The Fermi level less the substrate's valence edge.", "work_of_separation_J_per_m2": "The energy to part the interface into two relaxed slabs, with the film still strained.", "shortest_distance_across_A": "The shortest distance between an atom of the substrate and one of the film.", "interface_dipole_eV": "How far joining raises the film's levels against the substrate's, from where a common vacuum level puts them."}, "search": ["the learned potential PET-MAD, with D3's dispersion, relaxed 32 placings, and has a work of separation of 0.39 J/m² for this one", "AgScSe₂ ends, before relaxing and in one cell of its face, in Se, AgSc at 1.1 Å, Se at 2.2 Å", "SiTe₂ ends, before relaxing and in one cell of its face, in Te, Si at 1.1 Å, Te at 2.2 Å"], "other_endings": [], "bonding": "shortest distance across 2.61 Å (Te–Se, the film's atom first); contacts within 1.17 times their covalent radii and 0.7 Å of both atoms' shortest: Te–Se 2.0 per nm² at 2.61 Å, Te–Ag 2.0 per nm² at 2.72 Å, Te–Sc 2.0 per nm² at 3.01 Å", "structure": {"cell_A": [[3.885, 6.591, 0.0], [-3.885, 6.591, 0.0], [0.0, 0.0, 50.4]], "symbols": "Se Ag Sc Se Se Ag Sc Se Se Ag Sc Se Se Ag Sc Se Se Ag Sc Se Se Ag Sc Se Se Ag Sc Se Se Ag Sc Se Se Ag Sc Se Se Ag Sc Se Se Ag Sc Se Se Ag Sc Se Se Ag Sc Se Se Ag Sc Se Te Si Te Te Si Te Te Si Te Te Si Te Te Si Te Te Si Te Te Si Te Te Si Te", "substrate_atoms": 56, "positions_from_the_learned_potential_A": [[-1.94, 8.19, 6.7], [-0.0, 13.12, 7.94], [-0.0, 2.93, 7.88], [1.94, 4.68, 8.79], [-0.0, 1.69, 10.18], [-1.94, 6.48, 11.12], [-1.94, 9.88, 11.18], [0.0, 4.83, 12.29], [-1.94, 8.35, 13.41], [-3.89, 6.59, 14.53], [0.0, 3.3, 14.53], [1.94, 4.83, 15.65], [0.0, 1.76, 16.78], [-1.94, 6.59, 17.9], [-1.94, 9.89, 17.9], [-0.0, 11.42, 19.02], [-1.94, 8.35, 20.14], [-3.89, 6.59, 21.26], [0.0, 3.3, 21.26], [1.94, 4.83, 22.38], [0.0, 1.76, 23.5], [-1.91, 6.64, 24.67], [-1.94, 9.89, 24.6], [-0.01, 11.54, 25.67], [-1.91, 8.41, 26.93], [3.53, 6.83, 28.58], [0.06, 3.38, 28.02], [1.95, 4.83, 29.19], [1.94, 8.19, 6.7], [-0.0, 6.53, 7.94], [-0.0, 9.52, 7.88], [-1.94, 4.68, 8.79], [-0.0, 8.28, 10.18], [1.94, 6.48, 11.12], [1.94, 9.88, 11.18], [0.0, 11.42, 12.29], [1.94, 8.35, 13.41], [0.0, 6.59, 14.53], [0.0, 9.89, 14.53], [-1.94, 4.83, 15.65], [0.0, 8.35, 16.78], [1.94, 6.59, 17.9], [-1.94, 3.3, 17.9], [-0.0, 4.83, 19.02], [1.94, 8.35, 20.14], [0.0, 6.59, 21.26], [0.0, 9.89, 21.26], [-1.94, 4.83, 22.38], [0.0, 8.35, 23.5], [1.91, 6.65, 24.64], [1.93, 9.9, 24.6], [0.0, 4.8, 25.68], [1.9, 8.5, 26.97], [0.22, 6.56, 27.74], [-0.11, 10.16, 27.83], [-1.93, 5.06, 28.87], [2.14, 6.68, 43.7], [-0.18, 11.98, 42.19], [0.16, 2.63, 41.26], [2.45, 5.4, 39.98], [2.95, 8.14, 38.98], [-0.54, 3.94, 37.9], [1.54, 7.19, 36.81], [-0.0, 13.02, 35.85], [0.32, 2.28, 34.51], [2.42, 5.55, 33.08], [2.84, 8.01, 32.52], [-1.19, 5.46, 31.32], [0.2, 9.98, 43.7], [1.76, 8.69, 42.19], [-1.78, 5.93, 41.26], [0.51, 8.69, 39.98], [1.01, 11.43, 38.98], [-2.48, 7.23, 37.9], [-0.4, 10.49, 36.81], [1.98, 9.69, 35.93], [-1.52, 5.53, 34.64], [0.42, 8.79, 32.65], [0.88, 11.25, 32.77], [0.45, 1.91, 30.61]], "relaxed_positions_A": [[-1.94, 8.19, 6.7], [-0.0, 13.12, 7.94], [-0.0, 2.93, 7.88], [1.94, 4.68, 8.79], [-0.0, 1.69, 10.18], [-1.94, 6.48, 11.12], [-1.94, 9.88, 11.18], [0.0, 4.83, 12.29], [-1.94, 8.35, 13.41], [-3.89, 6.59, 14.53], [0.0, 3.3, 14.53], [1.94, 4.83, 15.65], [0.0, 1.76, 16.78], [-1.94, 6.59, 17.9], [-1.94, 9.89, 17.9], [0.0, 11.42, 19.02], [-1.94, 8.35, 20.14], [-3.89, 6.59, 21.26], [0.0, 3.3, 21.26], [1.94, 4.83, 22.38], [0.0, 1.76, 23.5], [-1.9, 6.66, 24.72], [-1.94, 9.9, 24.6], [-0.0, 11.53, 25.65], [-1.89, 8.42, 26.92], [3.51, 6.86, 28.64], [0.07, 3.38, 28.01], [1.96, 4.83, 29.15], [1.94, 8.19, 6.7], [-0.0, 6.53, 7.94], [-0.0, 9.52, 7.88], [-1.94, 4.68, 8.79], [-0.0, 8.28, 10.18], [1.94, 6.48, 11.12], [1.94, 9.88, 11.18], [0.0, 11.42, 12.29], [1.94, 8.35, 13.41], [0.0, 6.59, 14.53], [0.0, 9.89, 14.53], [-1.94, 4.83, 15.65], [0.0, 8.35, 16.78], [1.94, 6.59, 17.9], [-1.94, 3.3, 17.9], [0.0, 4.83, 19.02], [1.94, 8.35, 20.14], [0.0, 6.59, 21.26], [0.0, 9.89, 21.26], [-1.94, 4.83, 22.38], [0.0, 8.35, 23.5], [1.91, 6.67, 24.72], [1.94, 9.91, 24.59], [0.01, 4.81, 25.68], [1.91, 8.49, 26.95], [0.21, 6.61, 27.81], [-0.09, 10.17, 27.82], [-1.9, 5.07, 28.86], [2.11, 6.65, 43.8], [-0.21, 11.95, 42.29], [0.13, 2.6, 41.36], [2.41, 5.37, 40.08], [2.92, 8.11, 39.08], [-0.57, 3.91, 38.0], [1.51, 7.16, 36.9], [-0.04, 12.99, 35.94], [0.26, 2.28, 34.51], [2.38, 5.54, 32.98], [2.84, 8.0, 32.5], [-1.16, 5.46, 31.32], [0.16, 9.95, 43.8], [1.73, 8.66, 42.29], [-1.81, 5.9, 41.36], [0.47, 8.66, 40.08], [0.97, 11.4, 39.08], [-2.51, 7.2, 38.0], [-0.43, 10.46, 36.9], [1.94, 9.65, 36.0], [-1.59, 5.54, 34.64], [0.41, 8.8, 32.45], [0.86, 11.26, 32.73], [0.48, 1.92, 30.61]], "largest_force_eV_per_A": 0.02}, "notes_on_the_results": {"warnings": ["The joined cell has rearranged, moving an atom of Te in SiTe₂ by 1.8 Å, and another search could end elsewhere.", "Alone, the slab of SiTe₂ has rearranged, moving an atom of Te by 2.9 Å. Its bare levels are that slab's, and the work is measured against it.", "In the joined cell, through much of the slab of SiTe₂, some distances between neighbours have changed by about 0.4 Å beyond any strain, so it may no longer have the structure that is named."]}, "run_times": ["structure search with the learned potential PET-MAD and D3 (80 atoms): 208 s on 16 vCPUs (AMD EPYC).", "r²SCAN+rVV10 potentials and edges of a bulk crystal in our DFT code (4 atoms): 3 s on 16 vCPUs (AMD EPYC).", "HSE06 band edges of a bulk crystal in our DFT code (4 atoms): 14 s on 16 vCPUs (AMD EPYC).", "r²SCAN+rVV10 relaxation of a slab in our DFT code, 3 runs (24 to 80 atoms): 85 to 459 s each on 16 vCPUs (AMD EPYC, Intel Xeon).", "r²SCAN+rVV10 single point of a slab in our DFT code, 3 runs (24 to 80 atoms): 49 to 406 s each on 16 vCPUs (AMD EPYC, Intel Xeon)."]}